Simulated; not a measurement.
{"series": "Adsorption of AlEt3 on β-Ga₂O₃(010)", "what_changes": "how the surface is ended", "about": "These values are gathered from the members' own records, and the series may have further members that aren't given here. A pair of members is compared in the methods that have both. The methods disagree on it if two put it in opposite orders, each by more than any stated margin, and it's otherwise too close to tell if one is within that margin. Signs are counted likewise. A percentage is null where the mean size is within the margin. Agreement between methods doesn't show that they're right.", "quantities": [{"quantity": "adsorption energy, in eV", "methods_and_checks": ["Plane-wave PAW DFT, with one adsorbate in a periodic slab's cell. A learned potential proposed the poses, r²SCAN+rVV10 relaxed the best, and the other functionals took its lowest structure, which they relaxed again on metals and left as it was elsewhere, so another form may be lower in them. Each value is for the lowest structure found in which the adsorbate stays whole, counted from the clean slab and the free adsorbate, and is negative for binding. A member that reacted in every start, or in effect in its lowest structure, is missing. Reactions weren't searched for and no barrier was calculated, so a member with no remark on a lower product may be only metastable too. Members can also differ in their cell, as each one's coverage shows, and unlike surfaces in their slab's thickness and in how fully they're ended."], "members": [{"member": "bare β-Ga₂O₃(010)", "note": "0.7 per nm²; Al bonded to the surface's O at 1.79 Å, with 1 Al–C bond much stretched; counted from a metastable form of the clean slab; counted from the monomer, though its vapour can be largely dimers; the search also met a lower product of a reaction, at -5.26 eV in r²SCAN+rVV10; its class is unchecked against measurements; its own record has a doubt", "r²SCAN+rVV10": -3.33, "rev-vdW-DF2": -2.75, "RPBE-D3": -2.47, "HSE06-D3": -3.34, "ωB97M-V": -3.35}, {"member": "fluorinated β-Ga₂O₃(010), with 2.9 terminal F and 8.7 bridging F per nm²", "note": "0.7 per nm²; Al bonded to the surface's F at 1.75 Å, with 1 Al–C bond much stretched, with 1 Ga–F bond of the slab opened; counted from a metastable form of the clean slab; counted from the monomer, though its vapour can be largely dimers; the search also met a lower product of a reaction, at -4.28 eV in r²SCAN+rVV10; its class is unchecked against measurements; its own record has a doubt", "rev-vdW-DF2": -2.69, "RPBE-D3": -2.47, "HSE06-D3": -2.95, "ωB97M-V": -2.98}, {"member": "hydroxylated β-Ga₂O₃(010), with 5.8 terminal OH and 5.8 bridging OH per nm²", "note": "0.7 per nm²; Al bonded to the surface's O at 1.92 Å; counted from a metastable form of the clean slab; counted from the monomer, though its vapour can be largely dimers; its class is unchecked against measurements", "r²SCAN+rVV10": -1.79, "rev-vdW-DF2": -1.53, "RPBE-D3": -1.58, "HSE06-D3": -1.8, "ωB97M-V": -1.78}]}]}